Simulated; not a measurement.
{"formula": "Sc12Os3Br16", "space_group": "P-1", "property": "Bader charges", "method": {"name": "r²SCAN+rVV10, with Bader's analysis of the density", "program": "our DFT code", "known_error": "In our tests on over 100 crystals, our DFT code's and VASP's mean charges of an element differed by 0.01 e in the median, and by about 0.3 e at most, in perchlorates, where our DFT code's match a calculation with all the electrons."}, "notes": ["Sites are numbered by element in the order of the structure's list, and are given only where an element's atoms differ by 0.05 e or more.", "A Bader charge is not an oxidation state: in a salt it's usually smaller, and in an alloy it also counts how the atoms share the space.", "Our own script averages the atoms' charges, and gives any maximum of the density on a bond between two like atoms of a non-metal or metalloid to those atoms.", "The values leave out spin–orbit coupling.", "The remaining notes are on the crystal's structure and ground state.", "r²SCAN+rVV10 can choose the wrong magnetic order, or give one to a crystal that really has none."], "caution": "The crystal's structure or ground state is in some doubt; see the notes after the results.", "values": {"mean_charges_e": {"Sc": 1.63, "Os": -2.67, "Br": -0.72}, "charges_of_unlike_sites_e": {"Os1": -2.89, "Os2": -2.55}, "mean_basin_volumes_Å3": {"Sc": 11.5, "Os": 31.2, "Br": 37.8}}, "structure": {"cell": {"a": 9.005, "b": 10.489, "c": 11.153, "alpha": 116.7, "beta": 102.26, "gamma": 102.1}, "sites": [["Sc", "2i", 0.0729, 0.7445, 0.8446], ["Sc", "2i", 0.1341, 0.0374, 0.8117], ["Sc", "2i", 0.2202, 0.9621, 0.1876], ["Sc", "2i", 0.2816, 0.2562, 0.1549], ["Sc", "2i", 0.3974, 0.843, 0.7531], ["Sc", "2i", 0.4543, 0.7902, 0.0231], ["Os", "1a", 0, 0, 0], ["Os", "2i", 0.3379, 1.0002, 0.9987], ["Br", "2i", 0.0687, 0.7439, 0.5962], ["Br", "2i", 0.0767, 0.9125, 0.3548], ["Br", "2i", 0.1655, 0.6548, 0.0351], ["Br", "2i", 0.2003, 0.499, 0.2964], ["Br", "2i", 0.3151, 0.3428, 0.9569], ["Br", "2i", 0.3313, 0.5682, 0.7374], ["Br", "2i", 0.4034, 0.2572, 0.4036], ["Br", "2i", 0.4466, 0.0639, 0.6836]], "relaxed_in": "r²SCAN+rVV10", "starting_structure": "a guess, made by putting other elements into another crystal's structure, and relaxing or resizing it with learned potentials"}, "ground_state": {"method": "r²SCAN+rVV10", "program": "our DFT code", "energy_above_hull_meV_per_atom": 32, "magnetic_order": "ferrimagnetic", "kind_of_order_is_decided_in_this_method": false}, "notes_on_the_results": {"notes": ["The basins leave out 3% of the cell, where the density is under 0.001 electrons per bohr³.", "The remaining notes are on the crystal's structure and ground state.", "The magnetic order is undecided, since the lowest states are too close to rank with confidence.", "The ground state's band edges weren't searched for again with spin–orbit coupling, so its gap with that may be too wide.", "In r²SCAN+rVV10, a gap as narrow as this crystal's is often half the real one, or less."]}, "run_times": {"this_property": ["Our DFT code, r²SCAN+rVV10 single point with Bader charges (31 atoms, 4×4×4 k-mesh, spin-polarised): 4.6 min on 16 vCPUs (Intel Xeon)."]}}